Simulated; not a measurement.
{"series": "The ideal strength of zinc-blende GaSb in shear on (1 1 1) along [1 1 -2], by pressure", "what_changes": "the hydrostatic pressure", "about": "These values are gathered from the members' own records, and the series may have further members that aren't given here. A pair of members is compared in the methods that have both. The methods disagree on it if two put it in opposite orders, each by more than any stated margin, and it's otherwise too close to tell if one is within that margin. Signs are counted likewise. A percentage is null where the mean size is within the margin. Agreement between methods doesn't show that they're right.", "quantities": [{"quantity": "the peak stress, in GPa", "methods_and_checks": [{"for": ["-2 GPa", "4 GPa", "8 GPa"], "about": "The ideal strength is the first peak of the true stress against the engineering strain, along a path that keeps the cell's periodicity and the symmetry that the load leaves. It is an upper bound for a crystal with no defects, and real ones usually fail far below it. Each functional followed its own path in VASP 6.6.1 (a patched build), but any value of HSE06's is an estimate from a single point. Values of this sort haven't been checked against measurements."}, {"for": ["0 GPa"], "about": "The ideal strength is the first peak of the true stress against the engineering strain, along a path that keeps the cell's periodicity and the symmetry that the load leaves. It is an upper bound for a crystal with no defects, and real ones usually fail far below it. Each functional followed its own path in VASP 6.6.1 (a patched build), but any value of HSE06's is an estimate from a single point. On the cases calculated so far, the main method missed its check against published measurements, most of them taken from abstracts or at second hand: a crystal's lowest limit in shear differed from the stress at an indenter's first pop-in by 38% (1.9 GPa) at the median of 22 crystals, and was the higher in 12, and the order was right in 83% of the pairs whose measurements differ by over 30%."}], "members": [{"member": "-2 GPa", "note": "HSE06's estimate is rough, since on its coarser k-mesh the same estimate of r²SCAN's own stress is 11% off.", "r2SCAN": 4.26, "PBEsol": 3.41, "RPBE": 3.58, "HSE06": 4.42}, {"member": "0 GPa", "note": "HSE06's estimate is rough, since on its coarser k-mesh the same estimate of r²SCAN's own stress is 16% off.", "r2SCAN": 4.08, "PBEsol": 3.19, "RPBE": 3.39, "HSE06": 4.42}, {"member": "4 GPa", "note": "HSE06's estimate is rough, since on its coarser k-mesh the same estimate of r²SCAN's own stress is 19% off.", "r2SCAN": 3.67, "PBEsol": 2.73, "RPBE": 3.03, "HSE06": 4.4}, {"member": "8 GPa", "note": "HSE06's estimate is rough, since on its coarser k-mesh the same estimate of r²SCAN's own stress is 8% off.", "r2SCAN": 3.23, "PBEsol": 2.34, "RPBE": 2.66, "HSE06": 3.47}], "agreement": {"margin": 0.2, "all methods": {"on_each_member's_sign": {"agree": 4, "disagree": 0}, "on_each_pair's_order": {"agree": 3, "disagree": 0, "too_close_to_tell": 3}}, "PBEsol against r2SCAN": {"on_each_member's_sign": {"agree": 4, "disagree": 0}, "on_each_pair's_order": {"agree": 5, "disagree": 0, "too_close_to_tell": 1}, "mean_difference": -0.892, "mean_absolute_difference_as_percent_of_the_mean_size": 23.4, "mean_absolute_difference_in_changes_between_members_as_percent_of_their_mean_size": 7.7}, "RPBE against r2SCAN": {"on_each_member's_sign": {"agree": 4, "disagree": 0}, "on_each_pair's_order": {"agree": 5, "disagree": 0, "too_close_to_tell": 1}, "mean_difference": -0.645, "mean_absolute_difference_as_percent_of_the_mean_size": 16.9, "mean_absolute_difference_in_changes_between_members_as_percent_of_their_mean_size": 11.4}, "HSE06 against r2SCAN": {"on_each_member's_sign": {"agree": 4, "disagree": 0}, "on_each_pair's_order": {"agree": 3, "disagree": 0, "too_close_to_tell": 3}, "mean_difference": 0.368, "mean_absolute_difference_as_percent_of_the_mean_size": 9.6, "mean_absolute_difference_in_changes_between_members_as_percent_of_their_mean_size": 51.7}}}, {"quantity": "the strain at the peak, in per cent", "methods_and_checks": [{"for": ["-2 GPa", "4 GPa", "8 GPa"], "about": "The ideal strength is the first peak of the true stress against the engineering strain, along a path that keeps the cell's periodicity and the symmetry that the load leaves. It is an upper bound for a crystal with no defects, and real ones usually fail far below it. Each functional followed its own path in VASP 6.6.1 (a patched build), but any value of HSE06's is an estimate from a single point. Values of this sort haven't been checked against measurements."}, {"for": ["0 GPa"], "about": "The ideal strength is the first peak of the true stress against the engineering strain, along a path that keeps the cell's periodicity and the symmetry that the load leaves. It is an upper bound for a crystal with no defects, and real ones usually fail far below it. Each functional followed its own path in VASP 6.6.1 (a patched build), but any value of HSE06's is an estimate from a single point. On the cases calculated so far, the main method missed its check against published measurements, most of them taken from abstracts or at second hand: a crystal's lowest limit in shear differed from the stress at an indenter's first pop-in by 38% (1.9 GPa) at the median of 22 crystals, and was the higher in 12, and the order was right in 83% of the pairs whose measurements differ by over 30%."}], "members": [{"member": "-2 GPa", "note": "HSE06's estimate is rough, since on its coarser k-mesh the same estimate of r²SCAN's own stress is 11% off.", "r2SCAN": 35.0, "PBEsol": 28.0, "RPBE": 35.0}, {"member": "0 GPa", "note": "HSE06's estimate is rough, since on its coarser k-mesh the same estimate of r²SCAN's own stress is 16% off.", "r2SCAN": 28.0, "PBEsol": 24.5, "RPBE": 28.0}, {"member": "4 GPa", "note": "HSE06's estimate is rough, since on its coarser k-mesh the same estimate of r²SCAN's own stress is 19% off.", "r2SCAN": 26.3, "PBEsol": 21.0, "RPBE": 21.0}, {"member": "8 GPa", "note": "HSE06's estimate is rough, since on its coarser k-mesh the same estimate of r²SCAN's own stress is 8% off.", "r2SCAN": 21.0, "PBEsol": 17.5, "RPBE": 17.5}], "agreement": {"margin": 2.0, "all methods": {"on_each_member's_sign": {"agree": 4, "disagree": 0}, "on_each_pair's_order": {"agree": 5, "disagree": 0, "too_close_to_tell": 1}}, "PBEsol against r2SCAN": {"on_each_member's_sign": {"agree": 4, "disagree": 0}, "on_each_pair's_order": {"agree": 5, "disagree": 0, "too_close_to_tell": 1}, "mean_difference": -4.83, "mean_absolute_difference_as_percent_of_the_mean_size": 17.5, "mean_absolute_difference_in_changes_between_members_as_percent_of_their_mean_size": 28.1}, "RPBE against r2SCAN": {"on_each_member's_sign": {"agree": 4, "disagree": 0}, "on_each_pair's_order": {"agree": 5, "disagree": 0, "too_close_to_tell": 1}, "mean_difference": -2.2, "mean_absolute_difference_as_percent_of_the_mean_size": 8.0, "mean_absolute_difference_in_changes_between_members_as_percent_of_their_mean_size": 44.4}}}]}